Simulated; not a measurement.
{"property": "nucleation of a metal on a surface: a small cluster, flat against heaped", "metal": "Ir", "atoms": 5, "substrate": "Si(111), with one CH₃ on each top Si atom", "series": ["Ir clusters on Si(111), with one CH₃ on each top Si atom, by the number of atoms", "Clusters of 5 atoms on Si(111), with one CH₃ on each top Si atom, by the metal", "Clusters of 5 Ir atoms, by the substrate"], "slab": "The slab was cut from the bulk crystal, with 3 bilayers and an H-capped back. The lowest bilayer and its H are held. Its cell has 99 atoms. A cluster on top may be only metastable, and bindings can't be compared between metals here.", "method": "Plane-wave PAW DFT, with a dipole correction, a 2×2 k-mesh and 0.03 eV of Gaussian smearing, from which the energies are extrapolated to none. r²SCAN+rVV10 (cutoff 570 eV) chose the structures. PBEsol (510 eV) and rev-vdW-DF2 (510 eV) relaxed those again wherever they give a value, with no wider search. All are on r²SCAN+rVV10's lattice. In the DFT code each final energy had a search for lower electronic states with collinear spins, which doesn't try every magnetic order. There is no spin–orbit, zero-point or thermal term, and no vibrations were calculated. The free atom is in each method's lowest state, which needn't be the real atom's.", "search": "The learned potentials PET-MAD-S v1.6.0 and PET-OMat-S v1.0.0 (with D3) and a third one relaxed 606 random, grown and altered starts, some of them as deep as the lone adatom, and any that split or came within 4.3 Å of its periodic image was dropped. r²SCAN+rVV10 at 450 eV on a 1×1 k-mesh shifted off Γ began to relax 30 of their low structures, and went on with 15, of which 6 had the full settings. A potential also chose some of the relaxations' steps, but every structure here ends on DFT's own forces (at most 0.06 eV/Å, or 0.08 in the other relaxed methods). The lone adatom was relaxed from a structure that another search had found.", "definitions": "A cluster is heaped if an atom sits on top of others, or stands over 1.2 Å above one and clearly further from the slab, so an upright one counts. Any other is called flat, and can be tilted, puckered or even three-dimensional. Either may be a saddle. One under which a bond of the slab has parted counts apart, as reacted. Reactions, alloying and defects weren't searched for. But for their difference, the energies are of the lower of flat and heaped, and a positive binding is a gain.", "known_errors": "This method missed our own marks against measurements. In r²SCAN+rVV10, dimers' binding on metals had a median error of 47% (0.09 eV; always guessing the measured median gives 34%), too strong in 6 of 14, with the right sign in 10 of 11 changes over 0.1 eV. Lone atoms' binding, nearly all on metals, had a median error of 26% (0.53 eV; always guessing the measured median gives 15%), too strong in 21 of 26, with the right sign in 48 of 62 changes over 0.1 eV. Whether the flat cluster of six is the lower gave the observed wetting in 50 of 59 pairs, and wrongly said 'wets' in 9 and 'does not wet' in 0, while guessing that metals alone are wetted gets 50. No nitride, silica or passivated face was among these. A search of twice the effort from another seed, on 25 random pairs of this sort, ended over 0.1 eV lower for 8 of 129 structures and as much higher for 1 (by at most 1.2 eV, or 11% of that one's binding against free atoms). It found 6 forms that the first hadn't, and missed 3. With a denser mesh (and a metal one layer thicker) or a wider sheet, the binding per atom of 12 clusters of four against free atoms moved by at most 0.09 eV (2%). Heaped less flat moved by at most 0.11 eV (10% of its mean size), but for one case whose new search missed the lowest heap, by 2.0 eV.", "doubts": ["Some of these results are doubtful; see the notes after them."], "energies_eV": {"binding per atom, against lone adatoms": {"r²SCAN+rVV10": -1.77, "PBEsol": -2.07, "rev-vdW-DF2": -1.55}, "binding of the last atom, against a lone adatom": {"r²SCAN+rVV10": -0.77, "PBEsol": -1.11, "rev-vdW-DF2": -0.81}, "energy per atom over the bulk metal": {"r²SCAN+rVV10": 3.66, "PBEsol": 3.65, "rev-vdW-DF2": 3.53}, "binding per atom, against free atoms": {"r²SCAN+rVV10": 3.92, "PBEsol": 4.72, "rev-vdW-DF2": 4.18}}, "agreement_on_the_sign": {"binding per atom, against lone adatoms": "all 3 methods agree"}, "forms_not_found": {"flat": "Of the flat structures that r²SCAN+rVV10 followed, 10 became heaped and 4 reacted with the surface."}, "reacted_over_the_lowest_intact_in_r²SCAN+rVV10_eV": -14.59, "structures_in_r²SCAN+rVV10": {"surface_cell_ang": [[11.53, 0.0], [-5.77, 9.99]], "heaped": {"shape": "three-dimensional", "raised_atoms": 2, "distances_between_neighbours_ang": [2.35, 2.36, 2.38, 2.46, 2.48, 2.49, 2.58, 2.58], "each_atom's_nearest_in_the_slab_ang": ["H 1.87, C 2.46", "H 3.91", "H 2.00, H 2.00, C 2.29", "H 3.88", "H 1.81, C 2.44"], "heights_over_the_clean_slab's_highest_atom_but_H_ang": [2.05, 4.03, 2.09, 4.0, 2.01], "largest_move_of_a_slab_atom_but_H_ang": 0.58, "bader_charge_e": -0.07, "atoms'_Hirshfeld_moments_muB": [1.1, 0.8, 0.9, 0.8, 1.1], "moment_of_the_cell_muB": 5.0, "highest_filled_and_lowest_empty_level_on_the_mesh_from_the_vacuum_eV": [-4.38, -3.75], "binding_within_the_cluster_lifted_off_and_frozen_eV": 17.9, "binding_of_that_frozen_cluster_to_the_slab_eV": 1.7, "distance_to_its_periodic_image_ang": 8.9, "atoms_from_its_middle_ang": ["Ir -1.46 -0.58 -0.79", "Ir -0.34 -1.16 1.20", "Ir 1.12 -0.67 -0.75", "Ir 0.88 0.88 1.17", "Ir -0.21 1.54 -0.83"], "nearest_slab_atoms_ang": ["H -0.05 1.89 -2.60", "H -1.85 -1.20 -2.51", "H 1.88 -0.01 -2.48", "H 0.86 -1.62 -2.50", "C 1.70 -1.02 -2.94", "H -2.72 0.45 -2.58", "C -0.81 2.74 -2.86", "C -2.77 -0.60 -2.87", "H -1.84 2.57 -2.53", "H -0.45 3.71 -2.51", "H 2.62 -1.61 -2.95", "H -3.69 -1.04 -2.50", "H 2.16 2.30 -2.42", "H -0.66 -3.05 -2.40"]}, "reacted": {"shape": "three-dimensional", "distances_between_neighbours_ang": [2.7, 2.84, 2.85, 2.87], "each_atom's_nearest_in_the_slab_ang": ["Si 2.39, Si 2.39, Si 2.40, Si 2.43, Si 2.46, Si 2.46", "Si 2.35, Si 2.38, Si 2.39, Si 2.47, Si 2.54", "Si 2.40, Si 2.43, Si 2.43, Si 2.49, Si 2.51, Si 2.64", "Si 2.36, Si 2.38, Si 2.40, Si 2.40, Si 2.44, Si 2.45", "Si 2.32, Si 2.34, Si 2.36, Si 2.40, Si 2.44, Si 2.53"], "heights_over_the_clean_slab's_highest_atom_but_H_ang": [-2.68, -4.41, -2.77, -2.53, -4.73], "slab_bonds_parted": {"Si–Si": 1}, "largest_move_of_a_slab_atom_but_H_ang": 0.73, "atoms'_Hirshfeld_moments_muB": [0.0, 0.0, 0.0, 0.0, 0.0], "moment_of_the_cell_muB": 0.0, "work_function_eV": 3.39, "distance_to_its_periodic_image_ang": 6.9, "atoms_from_its_middle_ang": ["Ir -0.42 2.04 0.74", "Ir -0.89 -0.15 -0.99", "Ir 1.23 -1.15 0.66", "Ir -2.54 -1.14 0.90", "Ir 2.61 0.39 -1.31"], "nearest_slab_atoms_ang": ["Si 0.65 1.62 -1.44", "Si 3.05 2.41 -2.41", "Si -0.50 -2.42 -1.48", "Si 0.99 -0.90 -2.41", "Si -4.66 -2.20 0.88", "Si -2.65 -0.90 -2.41", "Si -2.72 1.21 0.60", "Si 1.82 1.21 0.81", "Si 1.33 3.32 1.78", "Si -0.58 -0.10 1.81", "Si -0.67 -2.64 0.82", "Si -0.66 4.46 0.67", "Si -2.68 -3.38 1.85", "Si 3.20 -1.98 -1.41", "Si -4.48 0.04 1.82", "Si 3.38 -2.37 0.92", "Si 1.41 -3.37 1.80", "Si 5.00 1.21 -1.46", "Si -2.75 1.42 -1.72", "Si -2.52 3.36 1.61", "Si 3.37 -0.20 1.88", "Si 5.09 -0.95 -2.37", "Si -4.50 -2.02 -1.49", "Si -0.99 2.77 -2.50"]}}, "lone_adatom": {"binding_against_the_free_atom_eV": {"r²SCAN+rVV10": 5.69, "PBEsol": 6.8, "rev-vdW-DF2": 5.74}, "in_r²SCAN+rVV10": {"each_atom's_nearest_in_the_slab_ang": ["Si 2.34, Si 2.35, Si 2.36, Si 2.38, Si 2.39, Si 2.43"], "heights_over_the_clean_slab's_highest_atom_but_H_ang": [-2.41], "largest_move_of_a_slab_atom_but_H_ang": 0.25, "atoms'_Hirshfeld_moments_muB": [0.1], "moment_of_the_cell_muB": 0.5, "work_function_eV": 3.37}}, "free_atom's_unpaired_electrons": {"r²SCAN+rVV10": 3.0, "PBEsol": 3.0, "rev-vdW-DF2": 3.0, "HSE06+D3(BJ)": 3.0}, "bulk_metal_cohesive_energy_eV": {"r²SCAN+rVV10": 7.58, "PBEsol": 8.38, "rev-vdW-DF2": 7.71}, "clean_slab_in_r²SCAN+rVV10": {"band_edges_from_the_vacuum_on_a_3x3_mesh_through_Gamma_eV": [-3.96, -2.72]}, "other_runs": "Those of the lone adatom, the clean slab and the other references are in this pair's record of two atoms, and each smaller cluster's in its own.", "notes_on_the_results": {"doubts": ["The lone adatom lies 2.4 Å below the slab's highest atom but H, and so in the surface or a hollow of it.", "With 5 atoms a structure that is over 1 eV lower counts as reacted only because it stretches a bond by under 0.3 Å past our limit. So energies that use that size rest on that limit, and can jump between sizes or metals.", "In r²SCAN+rVV10 the lone adatom has sunk into the surface, while 5 of the 5 atoms of the cluster that the energies use lie over 1.5 Å higher. So its bindings against lone adatoms include the cost of bringing those up, and don't say how atoms bind when they meet on top of the surface.", "With 2 Ir, a flat structure that was about 2.3 eV lower on the rough settings didn't keep that form as it was relaxed further. So the heaped one that is left lies high, and the energies that would rest on it are left out.", "With 2, 3, 4 and 5 Ir a reacted structure lies lower in r²SCAN+rVV10, so the intact ones that the energies use are only metastable.", "The program questioned the state or energy of the flat cluster of 4 in HSE06+D3(BJ) (gap_may_close)."]}, "run_times": ["relaxations with a learned potential, and not DFT, 5 runs (104 atoms): 1 to 31 s each on one shared H100.", "search for a cluster's structures on the learned potential PET-MAD-S v1.6.0 (104 atoms): 818 s on 8 vCPUs (AMD EPYC).", "search for a cluster's structures on the learned potential PET-OMat-S v1.0.0 (104 atoms): 1,254 s on 8 vCPUs (AMD EPYC).", "r²SCAN+rVV10 points of a first look at a cluster, in the DFT code, 5 runs (104 atoms): 124 to 674 s each on 8 vCPUs (AMD EPYC, Intel Xeon).", "r²SCAN+rVV10 points of a first look at a cluster (first steps chosen on PET-MAD-S v1.6.0, corrected to them), in the DFT code, 3 runs (104 atoms): 277 to 406 s each on 8 vCPUs (Intel Xeon).", "r²SCAN+rVV10 points of a first look at a cluster (first steps chosen on PET-OMat-S v1.0.0, corrected to them), in the DFT code, 14 runs (104 atoms): 124 to 427 s each on 8 vCPUs (AMD EPYC, Intel Xeon).", "r²SCAN+rVV10 points that relax a cluster (first steps chosen on PET-MAD-S v1.6.0, corrected to them), in the DFT code, 2 runs (104 atoms): 40 to 445 s each on 8 vCPUs (AMD EPYC, Intel Xeon).", "r²SCAN+rVV10 points that relax a cluster, in the DFT code, 3 runs (104 atoms): 79 to 331 s each on 8 vCPUs (AMD EPYC, Intel Xeon).", "r²SCAN+rVV10 points that relax a cluster (first steps chosen on PET-OMat-S v1.0.0, corrected to them), in the DFT code, 5 runs (104 atoms): 185 to 1,653 s each on 8 vCPUs (AMD EPYC, Intel Xeon).", "r²SCAN+rVV10 points that relax a cluster, with the search for lower states (first steps chosen on PET-MAD-S v1.6.0, corrected to them), in the DFT code (104 atoms): 1,304 s on 16 vCPUs (Intel Xeon).", "r²SCAN+rVV10 points that relax a cluster, with the search for lower states, in the DFT code (104 atoms): 549 s on 16 vCPUs (AMD EPYC).", "r²SCAN+rVV10 points that relax a cluster, with the search for lower states (first steps chosen on PET-OMat-S v1.0.0, corrected to them), in the DFT code, 2 runs (104 atoms): 528 to 1,406 s each on 16 vCPUs (AMD EPYC, Intel Xeon).", "search for a cluster's structures at the lone adatom's depth, on the learned potential PET-MAD-S v1.6.0, 4 runs (104 atoms): 433 to 479 s each on 16 vCPUs (AMD EPYC).", "search for a cluster's structures at the lone adatom's depth, on the learned potential PET-OMat-S v1.0.0, 4 runs (104 atoms): 233 to 407 s each on 16 vCPUs (AMD EPYC).", "r²SCAN+rVV10 points of a first look at a cluster (first steps chosen on PET-MAD-S v1.6.0, corrected to them), in the DFT code, 6 runs (104 atoms): 20 to 68 s each on one H100.", "r²SCAN+rVV10 points of a first look at a cluster (first steps chosen on PET-OMat-S v1.0.0, corrected to them), in the DFT code, 2 runs (104 atoms): 18 to 20 s each on one H100.", "r²SCAN+rVV10 points that relax a cluster (first steps chosen on PET-MAD-S v1.6.0, corrected to them), in the DFT code, 3 runs (104 atoms): 30 to 37 s each on one H100.", "r²SCAN+rVV10 points that relax a cluster (first steps chosen on PET-OMat-S v1.0.0, corrected to them), in the DFT code, 2 runs (104 atoms): 14 to 20 s each on one H100.", "r²SCAN+rVV10 points that relax a cluster, with the search for lower states (first steps chosen on PET-MAD-S v1.6.0, corrected to them), in the DFT code, 2 runs (104 atoms): 49 to 58 s each on one H100.", "PBEsol points that relax a cluster, with the search for lower states (first steps chosen on PET-MAD-S v1.6.0, corrected to them), in the DFT code (104 atoms): 320 s on 16 vCPUs (AMD EPYC).", "rev-vdW-DF2 points that relax a cluster, with the search for lower states (first steps chosen on PET-MAD-S v1.6.0, corrected to them), in the DFT code (104 atoms): 456 s on 16 vCPUs (Intel Xeon).", "r²SCAN+rVV10 single points of a cluster lifted off its slab, with the search for lower states, in the DFT code (5 atoms): 1,189 s on 8 vCPUs (Intel Xeon)."]}